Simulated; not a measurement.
{"formula": "Rb3VO3S", "space_group": "P2_1/m", "property": "Bader charges", "method": {"name": "r²SCAN, with Bader's analysis of the density", "program": "our DFT code", "known_error": "In our tests on over 100 crystals, our DFT code's and VASP's mean charges of an element differed by 0.01 e in the median, and by about 0.3 e at most, in perchlorates, where our DFT code's match a calculation with all the electrons."}, "notes": ["A Bader charge is not an oxidation state: in a salt it's usually smaller, and in an alloy it also counts how the atoms share the space.", "Our own script averages the atoms' charges, and gives any maximum of the density on a bond between two like atoms of a non-metal or metalloid to those atoms.", "The remaining notes are on the crystal's structure and ground state.", "In a chromate or an alkali metal's vanadate, the gap in r²SCAN can be too wide, as four were by 15 to 23% in our tests."], "values": {"mean_charges_e": {"Rb": 0.85, "V": 2.09, "O": -1.13, "S": -1.23}, "mean_basin_volumes_Å3": {"Rb": 26.9, "V": 8.1, "O": 18.8, "S": 37.7}}, "structure": {"cell": {"a": 6.725, "b": 6.073, "c": 9.164, "beta": 101.48}, "sites": [["Rb", "2e", 0.1806, 0.25, 0.0312], ["Rb", "2e", 0.2449, 0.25, 0.509], ["Rb", "2e", 0.7072, 0.25, 0.2272], ["V", "2e", 0.8067, 0.25, 0.7076], ["O", "2e", 0.692, 0.25, 0.5262], ["O", "4f", 0.0466, 0.5234, 0.2521], ["S", "2e", 0.5729, 0.25, 0.8515]], "relaxed_in": "r²SCAN", "starting_structure": "a guess, made by putting other elements into another crystal's structure, and relaxing or resizing it with learned potentials"}, "ground_state": {"method": "r²SCAN", "program": "our DFT code", "energy_above_hull_meV_per_atom": 0, "magnetic_order": "none"}, "run_times": {"this_property": ["Our DFT code, r²SCAN single point with Bader charges (16 atoms, 96 k-points): 8 s on 16 vCPUs (AMD EPYC)."]}}